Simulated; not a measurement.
{"formula": "RaBe(PO4)F", "space_group": "Cc", "property": "Bader charges", "method": {"name": "r²SCAN, with Bader's analysis of the density", "program": "our DFT code", "known_error": "In our tests on over 100 crystals, our DFT code's and VASP's mean charges of an element differed by 0.01 e in the median, and by about 0.3 e at most, in perchlorates, where our DFT code's match a calculation with all the electrons."}, "notes": ["Sites are numbered by element in the order of the structure's list, and are given only where an element's atoms differ by 0.05 e or more.", "A Bader charge is not an oxidation state: in a salt it's usually smaller, and in an alloy it also counts how the atoms share the space.", "Our own script averages the atoms' charges, and gives any maximum of the density on a bond between two like atoms of a non-metal or metalloid to those atoms.", "The values leave out spin–orbit coupling.", "The remaining notes are on the crystal's structure and ground state.", "Nearly all the compounds of Ra from which the hull is built are copies of like elements' compounds, so a missing competing phase is likelier than usual.", "The gap in r²SCAN is typically 20 to 30% too narrow, by our tests."], "values": {"mean_charges_e": {"Ra": 1.76, "Be": 1.77, "P": 3.88, "O": -1.63, "F": -0.9}, "charges_of_unlike_sites_e": {"O1": -1.58, "O2": -1.64, "O3": -1.64, "O4": -1.64}, "mean_basin_volumes_Å3": {"Ra": 27.1, "Be": 1.3, "P": 2.7, "O": 14.8, "F": 14.0}}, "structure": {"cell": {"a": 7.007, "b": 7.02, "c": 9.157, "beta": 112.26}, "sites": [["Ra", "4a", 0, 0.1262, 0], ["Be", "4a", 0.0915, 0.3873, 0.6654], ["P", "4a", 0.4276, 0.1395, 0.835], ["O", "4a", 0.0828, 0.2074, 0.3406], ["O", "4a", 0.212, 0.1844, 0.7088], ["O", "4a", 0.4031, 0.1244, 0.9956], ["O", "4a", 0.4978, 0.0571, 0.2968], ["F", "4a", 0.2442, 0.4557, 0.1557]], "relaxed_in": "r²SCAN", "starting_structure": "a guess, made by putting other elements into another crystal's structure, with its cell estimated from like compounds, by learned potentials and a fit to DFT's volumes"}, "ground_state": {"method": "r²SCAN", "program": "our DFT code", "energy_above_hull_meV_per_atom": 0, "magnetic_order": "none"}, "run_times": {"this_property": ["Our DFT code, r²SCAN single point with Bader charges (16 atoms, 192 k-points): 31 s on 16 vCPUs (Intel Xeon)."]}}